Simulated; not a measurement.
{"material": "Pm-3m Cu₃Au(100) on Fm-3m BaO(100)", "family": "metals on semiconductors and insulators", "design": {"substrate": "BaO", "film": "Cu3Au", "fit": 1}, "method": "One abrupt interface between two stoichiometric slabs in vacuum, at 0 K, with the film strained to the substrate. Indices are on the axes of each space group's standard setting. Each crystal was relaxed beforehand in r²SCAN+rVV10 in VASP. The learned potential PET-MAD ranked its faces and endings, and with D3 chose the arrangement, and but for magnetic metals and some other magnets set the film's thinning and inner displacements and each slab's far face, which DFT holds as they are. r²SCAN+rVV10 in our DFT code (PAW, 480 eV, dipole correction) relaxed up to 6 Å on each side of the interface, and the same atoms of each slab alone, for up to three pairs of endings. The values are those of the pair with the highest work of separation less the cost of its two cuts, which is the potential's less what the bare slabs gain in DFT. Band edges are those of the unstrained bulk crystals in HSE06, plus any spin–orbit shift from r²SCAN in VASP, lined up by the atoms' potentials in each slab's middle, and followed to the interface along any field there.", "check_against_measurements": {"summary": "The barriers were compared with published measurements on 249 pairs, whatever face was measured and with a pair's two barriers related by its measured gap, and were 0.45 eV off for electrons and 0.53 for holes (root mean square), with the largest misses on wide gaps. Their differences between two substrates under one metal beat predicting none, though for electrons only narrowly without the gaps of over 5 eV, but those between two metals on one substrate didn't: they were 0.44 eV off against 0.38, though 70% of those measured at 0.2 eV or more had the right sign. The works were compared with those of 62 pairs, mostly from liquid drops on ceramics or glass and then raised by 28% (the median by which the solid metals' calculated surface energies exceed their liquids' measured surface tensions), and were 0.76 J/m² too high on average, most of all on nitrides, SiC and diamond, and their differences were worse than predicting none (1.04 against 0.54 J/m²). The dipole is unchecked. Where two metals' barriers were calculated to differ by 0.65 eV or more, the measured difference was typically a third of that, so a ranking of metals is the calculation's, and may not hold in real contacts. The 25 electron barriers that were calculated at 0.6 eV or less, with 1.5 eV or more for holes, were 0.5 eV too low on average. About a fifth of the library was added after this comparison: most of its magnets, ordered alloys and semimetals, every crystal of over 24 atoms, and those with Pr, Nd or a noble gas. Eleven electron barriers with those metals, seven of them Cr's, were then 0.77 eV off, or 0.43 without Cr on BN, which was 2.2 eV too low. Three more were stopped unfinished.", "properties": {"electron barrier": {"bar": "missed, with an error in a change of substrate of 0.63 eV, against a bar of 0.40 and 1.31 for predicting no change", "least_change_taken_as_resolved": "0.65 eV"}, "hole barrier": {"bar": "missed, with an error in a change of substrate of 0.80 eV, against a bar of 0.40 and 1.71 for predicting no change", "least_change_taken_as_resolved": "0.8 eV"}}, "failed": {"a barrier's change between two metals on one substrate": "an error of 0.44 eV, against a bar of 0.40 and 0.38 for predicting no change", "work of separation": "an error in a change of 1.04 J/m², against a bar of 0.45 and 0.54 for predicting no change"}}, "known_limit": "Against measurements of liquid metals on crystals with a gap, this method's works of separation did worse than predicting no change. They are those of ideal, clean faces, and can be many times the measured ones, above all on diamond, SiC and nitrides. Our DFT code often warns that a k-mesh, which is shifted off Γ, lacks the crystal's symmetry. For 107 bulk crystals with that warning, the HSE06 gaps were within 0.1 eV of VASP's. Its effect on the slabs is untested.", "warnings": ["Nothing tests how far the two crystals would react in time, or whether this interface could be grown. Other faces, endings or oxygen contents can give very different values."], "substrate": {"formula": "BaO", "space_group": "Fm-3m", "lattice_lengths_A": [5.516, 5.516, 5.516], "face": "(100)", "cells_in_the_ending": 1, "outer_planes_before_relaxing": "BaO, BaO at 2.8 Å", "on_the_relaxed_bare_face": "each element's outermost atom lies at a depth of 0.0 Å for Ba and 0.1 Å for O", "hse06_gap_eV": 3.23, "r2scan_rvv10_gap_without_spin_orbit_coupling_eV": 2.27, "spin_orbit_coupling_included": true, "bare_ionisation_energy_eV": 4.07, "bare_electron_affinity_eV": 0.84}, "film": {"formula": "Cu3Au", "space_group": "Pm-3m", "lattice_lengths_A": [3.726, 3.726, 3.726], "face": "(100)", "cells_in_the_ending": 1, "outer_planes_before_relaxing": "Cu₂, CuAu at 1.9 Å", "on_the_relaxed_bare_face": "each element's outermost atom lies at a depth of 0.0 Å for Cu and 1.6 Å for Au", "note": "The lattice lengths are the unstrained crystal's, and the bare levels the strained film's.", "bare_work_function_eV": 4.43}, "fit": "1 cell of Cu₃Au(100) on 1 of BaO(100), with [001] along [011], in 15.2 Å² and 30 atoms; the film is strained by +4.7% and +4.7% in the plane and −6.9% along its normal", "values": {"electron_barrier_eV": 0.46, "hole_barrier_eV": 2.77, "work_of_separation_J_per_m2": 0.97, "shortest_distance_across_A": 2.09, "interface_dipole_eV": 3.13}, "standard_errors": {}, "definitions": {"electron_barrier_eV": "The substrate's conduction edge less the Fermi level.", "hole_barrier_eV": "The Fermi level less the substrate's valence edge.", "work_of_separation_J_per_m2": "The energy to part the interface into two relaxed slabs, with the film still strained.", "shortest_distance_across_A": "The shortest distance between an atom of the substrate and one of the film.", "interface_dipole_eV": "How far joining raises the film's levels against the substrate's, from where a common vacuum level puts them."}, "search": ["the learned potential PET-MAD, with D3's dispersion, relaxed 32 placings of 2 pairs of endings, and has a work of separation of 1.17 J/m² for this one", "BaO ends, before relaxing and in one cell of its face, in BaO, BaO at 2.8 Å", "Cu₃Au ends, before relaxing and in one cell of its face, in Cu₂, CuAu at 1.9 Å"], "other_endings": ["in the same DFT with Cu₃Au ending in CuAu, Cu₂ at 1.9 Å, which ranks 0.05 J/m² behind: electron barrier 1.27 eV, hole barrier 1.95 eV, dipole +2.72 eV and work of separation 0.92 J/m², with a bare work function of 4.83 eV for Cu₃Au and Au–O nearest across (its joined cell's furthest atom, of Cu, moved 0.34 Å)"], "bonding": "shortest distance across 2.09 Å (Cu–O, the film's atom first); contacts within 1.17 times their covalent radii and 0.7 Å of both atoms' shortest: Cu–O 6.6 per nm² at 2.09 Å, Cu–Ba 6.6 per nm² at 2.74 Å", "structure": {"cell_A": [[3.901, 0.0, 0.0], [0.0, 3.901, 0.0], [0.0, 0.0, 44.8]], "symbols": "Ba O Ba O Ba O Ba O Ba O Ba O Ba O Cu Au Cu Cu Cu Au Cu Cu Cu Au Cu Cu Cu Au Cu Cu", "substrate_atoms": 14, "positions_from_the_learned_potential_A": [[3.9, 3.9, 6.85], [1.95, 1.94, 6.99], [1.95, 1.95, 9.58], [3.89, 0.0, 9.53], [-0.0, 3.9, 12.36], [1.95, 1.95, 12.36], [1.95, 1.95, 15.12], [-0.0, 3.9, 15.12], [0.0, -0.0, 17.88], [1.95, 1.95, 17.88], [1.95, 1.95, 20.63], [3.9, 0.01, 20.67], [3.88, 0.0, 23.33], [2.02, 1.96, 23.43], [0.36, 1.97, 37.79], [2.32, 0.02, 37.95], [0.37, 0.03, 36.21], [2.31, 1.97, 36.21], [0.37, 1.97, 34.48], [2.32, 0.02, 34.46], [0.37, 0.02, 32.75], [2.32, 1.97, 32.75], [0.37, 1.97, 31.01], [2.32, 0.02, 31.01], [0.37, 0.02, 29.29], [2.32, 1.97, 29.28], [0.36, 1.97, 27.56], [2.33, 0.02, 27.54], [0.39, 0.01, 26.06], [2.04, 1.96, 25.49]], "relaxed_positions_A": [[3.9, 3.9, 6.85], [1.95, 1.94, 6.99], [1.95, 1.95, 9.58], [3.89, 0.0, 9.53], [0.0, 3.9, 12.36], [1.95, 1.95, 12.36], [1.95, 1.95, 15.12], [0.0, 3.9, 15.12], [0.0, 0.0, 17.88], [1.95, 1.95, 17.88], [1.95, 1.95, 20.65], [3.9, 0.01, 20.63], [3.89, 0.01, 23.35], [2.02, 1.96, 23.4], [0.37, 1.97, 37.77], [2.32, 0.02, 37.92], [0.37, 0.02, 36.19], [2.32, 1.97, 36.19], [0.37, 1.97, 34.45], [2.33, 0.02, 34.44], [0.38, 0.02, 32.72], [2.33, 1.97, 32.72], [0.38, 1.97, 30.99], [2.33, 0.02, 30.99], [0.38, 0.02, 29.26], [2.32, 1.97, 29.25], [0.36, 1.97, 27.54], [2.33, 0.02, 27.52], [0.38, 0.01, 26.06], [2.02, 1.96, 25.49]], "largest_force_eV_per_A": 0.04}, "run_times": ["structure search with the learned potential PET-MAD and D3 (30 atoms): 92 s on 16 vCPUs (AMD EPYC).", "r²SCAN+rVV10 potentials and edges of a bulk crystal in our DFT code (2 atoms): 4 s on 16 vCPUs (AMD EPYC).", "HSE06 band edges of a bulk crystal in our DFT code (2 atoms): 5 s on 16 vCPUs (AMD EPYC).", "r²SCAN+rVV10 relaxation of a slab in our DFT code, 5 runs (14 to 30 atoms): 14 to 175 s each on 16 vCPUs (AMD EPYC, Intel Xeon).", "r²SCAN+rVV10 single point of a slab in our DFT code, 5 runs (14 to 30 atoms): 12 to 176 s each on 16 vCPUs (AMD EPYC, Intel Xeon)."]}